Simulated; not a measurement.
{"material": "amorphous Ge₂₅Se₇₅", "family": "chalcogenide glasses", "design": {"Ge": 25, "As": 0, "Sb": 0, "Si": 0, "Ga": 0, "chalcogens": {"Se": 100}}, "nominal_atomic_percent": {"Ge": 25, "Se": 75.0}, "method": "One small cell of this glass, which a learned potential quenched from the melt. r²SCAN-D3 in the DFT code relaxed the atoms without spin, in a cell whose volume the potential had set, and HSE06 was run on the result. A gap lies between a cell's highest filled and lowest empty levels at Γ. The gap without tail states leaves about four orbitals per hundred atoms out of each band. The formation energy is from the elements' crystals, with no correction. The quench is many orders of magnitude faster than any real melt's, and the glass has no hydrogen or pores, so a deposited film may be denser or lighter. This composition may crystallise or unmix when it is really melted. In tests r²SCAN-D3 lowered the potential's resting cells by 20 to 75 meV/atom, so the potential's structures are approximate.", "check_against_measurements": "None of these values has been checked against measurements.", "atoms_in_the_cell": {"Ge": 20, "Se": 60}, "shows_crystalline_order": false, "formation_energy_ev_per_atom": -0.118, "r2scan_gap_ev": 1.059, "r2scan_gap_without_tail_states_ev": 1.571, "hse06_gap_ev": 1.556, "hse06_gap_without_tail_states_ev": 2.143, "relaxation": {"converged": true, "steps": 19, "energy_change_ev": -1.853, "largest_force_left_ev_per_angstrom": 0.053}, "structure_from_the_learned_potential": {"cubic_cell_side_angstrom": 13.835, "positions_angstrom": {"Ge": [[11.049, 10.887, 9.518], [2.872, 0.647, 10.357], [13.801, 6.711, 4.28], [8.32, 5.046, 7.776], [2.675, 0.577, 4.762], [1.212, 3.982, 10.539], [12.152, 12.523, 0.897], [3.314, 5.174, 13.156], [4.603, 13.815, 7.177], [8.723, 8.358, 0.031], [13.279, 9.251, 7.322], [3.694, 11.166, 3.21], [10.871, 13.657, 11.816], [1.232, 6.939, 9.673], [5.431, 10.269, 0.2], [6.52, 8.37, 7.201], [2.057, 5.215, 2.566], [9.004, 3.866, 4.288], [3.858, 7.778, 5.096], [9.53, 2.532, 10.069]], "Se": [[12.477, 4.747, 4.579], [0.956, 1.832, 9.569], [8.995, 10.535, 10.702], [5.722, 7.595, 3.647], [1.615, 8.5, 7.913], [12.054, 1.768, 12.591], [7.348, 8.687, 4.993], [3.363, 7.484, 12.446], [2.367, 13.119, 6.757], [9.931, 8.699, 11.843], [11.261, 1.428, 2.91], [8.182, 7.323, 8.527], [9.425, 9.774, 1.826], [2.398, 13.142, 2.766], [3.062, 0.866, 12.753], [4.809, 1.453, 5.304], [2.275, 12.212, 9.841], [11.902, 13.021, 3.229], [12.499, 12.21, 10.841], [9.488, 6.137, 0.491], [11.657, 8.994, 1.923], [9.016, 0.243, 10.408], [4.938, 1.117, 9.255], [7.505, 3.629, 9.494], [13.76, 0.13, 13.796], [2.222, 5.883, 4.97], [1.136, 7.942, 11.84], [11.093, 2.619, 8.288], [7.47, 5.324, 1.371], [3.347, 9.863, 1.273], [10.906, 11.894, 7.376], [2.937, 5.269, 9.518], [5.762, 10.382, 8.341], [9.989, 12.695, 13.777], [2.864, 9.933, 5.136], [10.43, 5.768, 4.014], [4.614, 7.012, 7.206], [2.726, 11.228, 11.912], [1.34, 2.933, 2.331], [6.265, 12.089, 6.813], [11.85, 8.662, 9.119], [6.803, 11.856, 1.312], [4.981, 3.992, 11.898], [10.403, 3.521, 12.019], [1.051, 2.335, 4.607], [5.983, 11.796, 3.518], [1.221, 4.042, 12.951], [7.21, 4.418, 5.76], [5.066, 11.275, 11.893], [0.438, 6.84, 1.938], [12.633, 8.601, 5.106], [10.694, 4.846, 7.712], [8.052, 3.204, 2.196], [13.243, 11.645, 7.061], [13.018, 10.309, 0.532], [5.117, 1.953, 13.057], [10.22, 1.9, 4.944], [13.283, 5.389, 9.701], [6.382, 8.122, 13.623], [4.154, 5.384, 1.549]]}}, "structure_relaxed_by_dft": {"cubic_cell_side_angstrom": 13.835, "positions_angstrom": {"Ge": [[10.819, 10.911, 9.691], [2.896, 0.539, 10.41], [0.078, 7.057, 4.449], [8.319, 4.721, 7.39], [2.768, 0.514, 4.894], [1.35, 4.079, 10.448], [12.018, 12.685, 0.747], [3.333, 5.145, 13.22], [4.663, 13.507, 7.255], [8.678, 8.374, 0.158], [13.308, 9.515, 7.437], [3.774, 11.256, 3.141], [10.445, 0.036, 11.884], [1.208, 6.985, 9.665], [5.161, 10.108, 0.029], [6.911, 8.32, 7.033], [1.958, 5.178, 2.79], [9.757, 3.77, 4.161], [4.076, 7.952, 5.017], [8.858, 2.282, 9.84]], "Se": [[12.748, 5.406, 5.658], [1.247, 1.971, 9.411], [8.815, 10.119, 10.743], [5.866, 7.401, 3.577], [1.607, 8.605, 7.942], [11.418, 2.188, 12.263], [7.397, 8.751, 4.743], [3.271, 7.472, 12.543], [2.354, 13.024, 6.858], [9.784, 8.292, 11.906], [12.052, 1.319, 2.843], [8.412, 6.973, 8.261], [9.112, 10.071, 1.74], [2.37, 13.183, 2.866], [3.284, 0.891, 12.743], [4.994, 1.175, 5.432], [1.825, 12.244, 10.151], [11.846, 12.799, 3.134], [12.146, 12.452, 10.927], [9.759, 6.41, 0.92], [11.374, 9.523, 2.06], [8.464, 0.055, 10.56], [5.081, 0.47, 9.429], [6.989, 3.256, 8.725], [13.472, 0.378, 13.686], [2.357, 6.134, 5.063], [1.086, 7.847, 11.907], [10.587, 2.049, 8.239], [7.897, 4.976, 1.369], [3.235, 9.748, 1.387], [10.582, 11.726, 7.445], [3.045, 5.484, 9.528], [7.092, 10.492, 8.111], [9.741, 12.982, 0.08], [3.183, 10.135, 5.179], [10.768, 5.945, 4.513], [4.797, 7.299, 7.179], [2.31, 11.443, 12.265], [0.751, 3.05, 2.96], [6.422, 12.08, 6.481], [11.946, 8.797, 9.232], [6.142, 12.12, 0.757], [5.085, 4.163, 11.942], [9.491, 3.553, 11.686], [1.218, 2.331, 5.12], [6.106, 11.733, 3.068], [1.271, 4.04, 12.855], [7.635, 4.19, 5.174], [4.461, 10.573, 11.661], [0.353, 6.842, 2.096], [13.142, 9.197, 5.034], [10.615, 4.355, 7.868], [9.234, 3.154, 1.903], [12.917, 11.897, 7.289], [12.584, 10.407, 0.267], [5.329, 1.986, 12.834], [11.11, 1.979, 4.948], [13.319, 5.329, 9.62], [6.354, 8.035, 13.634], [4.042, 5.064, 1.686]]}}, "run_times": ["a learned potential's quench at 0.5 K/ps in LAMMPS, 4 melts to a run, 4 runs (400 atoms): 4,093 to 7,153 s each on 4 vCPUs (AMD EPYC, Intel Xeon).", "a learned potential's quench of 6 small cells in LAMMPS (80 atoms): 276 s on 4 vCPUs (AMD EPYC).", "r²SCAN-D3 relaxation, 6 runs (80 atoms): 290 to 515 s each on 16 vCPUs (AMD EPYC, Intel Xeon).", "r²SCAN-D3 single point, 6 runs (80 atoms): 8 to 27 s each on 16 vCPUs (AMD EPYC, Intel Xeon).", "HSE06 single point, 6 runs (80 atoms): 31 to 88 s each on 16 vCPUs (AMD EPYC, Intel Xeon)."]}